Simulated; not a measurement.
{"material": "Pm-3m ScAl₃(100) on Pnma BaCu₂S₂(100)", "family": "metals on semiconductors and insulators", "design": {"substrate": "BaCu2S2", "film": "ScAl3", "fit": 1}, "method": "One abrupt interface between two stoichiometric slabs in vacuum, at 0 K, with the film strained to the substrate. Indices are on the axes of each space group's standard setting. Each crystal was relaxed beforehand in r²SCAN+rVV10 in VASP. The learned potential PET-MAD ranked its faces and endings, and with D3 chose the arrangement, and but for magnetic metals and some other magnets set the film's thinning and inner displacements and each slab's far face, which DFT holds as they are. r²SCAN+rVV10 in our DFT code (PAW, 480 eV, dipole correction) relaxed up to 6 Å on each side of the interface, and the same atoms of each slab alone, for up to three pairs of endings. The values are those of the pair with the highest work of separation less the cost of its two cuts, which is the potential's less what the bare slabs gain in DFT. Band edges are those of the unstrained bulk crystals in HSE06, plus any spin–orbit shift from r²SCAN in VASP, lined up by the atoms' potentials in each slab's middle, and followed to the interface along any field there.", "check_against_measurements": {"summary": "The barriers were compared with published measurements on 249 pairs, whatever face was measured and with a pair's two barriers related by its measured gap, and were 0.45 eV off for electrons and 0.53 for holes (root mean square), with the largest misses on wide gaps. Their differences between two substrates under one metal beat predicting none, though for electrons only narrowly without the gaps of over 5 eV, but those between two metals on one substrate didn't: they were 0.44 eV off against 0.38, though 70% of those measured at 0.2 eV or more had the right sign. The works were compared with those of 62 pairs, mostly from liquid drops on ceramics or glass and then raised by 28% (the median by which the solid metals' calculated surface energies exceed their liquids' measured surface tensions), and were 0.76 J/m² too high on average, most of all on nitrides, SiC and diamond, and their differences were worse than predicting none (1.04 against 0.54 J/m²). The dipole is unchecked. Where two metals' barriers were calculated to differ by 0.65 eV or more, the measured difference was typically a third of that, so a ranking of metals is the calculation's, and may not hold in real contacts. The 25 electron barriers that were calculated at 0.6 eV or less, with 1.5 eV or more for holes, were 0.5 eV too low on average. About a fifth of the library was added after this comparison: most of its magnets, ordered alloys and semimetals, every crystal of over 24 atoms, and those with Pr, Nd or a noble gas. Eleven electron barriers with those metals, seven of them Cr's, were then 0.77 eV off, or 0.43 without Cr on BN, which was 2.2 eV too low. Three more were stopped unfinished.", "properties": {"electron barrier": {"bar": "missed, with an error in a change of substrate of 0.63 eV, against a bar of 0.40 and 1.31 for predicting no change", "least_change_taken_as_resolved": "0.65 eV"}, "hole barrier": {"bar": "missed, with an error in a change of substrate of 0.80 eV, against a bar of 0.40 and 1.71 for predicting no change", "least_change_taken_as_resolved": "0.8 eV"}}, "failed": {"a barrier's change between two metals on one substrate": "an error of 0.44 eV, against a bar of 0.40 and 0.38 for predicting no change", "work of separation": "an error in a change of 1.04 J/m², against a bar of 0.45 and 0.54 for predicting no change"}}, "known_limit": "Against measurements of liquid metals on crystals with a gap, this method's works of separation did worse than predicting no change. They are those of ideal, clean faces, and can be many times the measured ones, above all on diamond, SiC and nitrides.", "warnings": ["Nothing tests how far the two crystals would react in time, or whether this interface could be grown. Other faces, endings or oxygen contents can give very different values."], "caution": "Some of these results are doubtful; see the notes after them.", "substrate": {"formula": "BaCu2S2", "space_group": "Pnma", "lattice_lengths_A": [9.189, 4.003, 10.32], "face": "(100)", "cells_in_the_ending": 1, "outer_planes_before_relaxing": "Cu₂, S at 0.6 Å, S at 0.9 Å, Cu₂ at 1.4 Å", "on_the_relaxed_bare_face": "each element's outermost atom lies at a depth of 0.0 Å for Cu, 0.2 Å for S and 2.7 Å for Ba", "hse06_gap_eV": 2.03, "r2scan_rvv10_gap_without_spin_orbit_coupling_eV": 1.29, "spin_orbit_coupling_included": true, "bare_ionisation_energy_eV": 5.65, "bare_electron_affinity_eV": 3.62}, "film": {"formula": "ScAl3", "space_group": "Pm-3m", "lattice_lengths_A": [4.079, 4.079, 4.079], "face": "(100)", "cells_in_the_ending": 1, "outer_planes_before_relaxing": "ScAl, Al₂ at 2.0 Å", "on_the_relaxed_bare_face": "each element's outermost atom lies at a depth of 0.0 Å for Sc and 0.1 Å for Al", "note": "The lattice lengths are the unstrained crystal's, and the bare levels the strained film's.", "bare_work_function_eV": 3.72}, "fit": "5 cells of ScAl₃(100) on 2 of BaCu₂S₂(100), with [010] along [010], in 82.6 Å² and 160 atoms; the film is strained by +1.2% and −1.9% in the plane and +0.5% along its normal", "values": {"electron_barrier_eV": 1.19, "hole_barrier_eV": 0.84, "work_of_separation_J_per_m2": 2.16, "shortest_distance_across_A": 2.31, "interface_dipole_eV": -1.09}, "standard_errors": {"electron_barrier_eV": 0.03, "hole_barrier_eV": 0.03, "interface_dipole_eV": 0.36}, "definitions": {"electron_barrier_eV": "The substrate's conduction edge less the Fermi level.", "hole_barrier_eV": "The Fermi level less the substrate's valence edge.", "work_of_separation_J_per_m2": "The energy to part the interface into two relaxed slabs, with the film still strained.", "shortest_distance_across_A": "The shortest distance between an atom of the substrate and one of the film.", "interface_dipole_eV": "How far joining raises the film's levels against the substrate's, from where a common vacuum level puts them.", "standard_errors": "Rough allowances for tied endings, a field in a slab, charge in r²SCAN's bands or a semimetal's gap on the k-mesh. They aren't statistical, and leave out the method's own error."}, "search": ["the learned potential PET-MAD, with D3's dispersion, relaxed 48 placings of 6 pairs of endings, and has a work of separation of 2.21 J/m² for this one", "BaCu₂S₂ ends, before relaxing and in one cell of its face, in Cu₂, S at 0.6 Å, S at 0.9 Å, Cu₂ at 1.4 Å", "ScAl₃ ends, before relaxing and in one cell of its face, in ScAl, Al₂ at 2.0 Å"], "other_endings": ["in the same DFT with ScAl₃ ending in Al₂, ScAl at 2.0 Å, which ranks 0.05 J/m² behind: electron barrier 1.14 eV, hole barrier 0.89 eV, dipole −0.37 eV and work of separation 2.15 J/m², with a bare work function of 4.39 eV for ScAl₃ and Al–S nearest across (its joined cell's furthest atom, of Cu, moved 1.80 Å; less sure, for a rearranged joined cell and the start of a reaction or of mixing)", "in the same DFT with BaCu₂S₂ ending in Ba, S at 0.8 Å, Cu₂ at 1.6 Å, S at 2.0 Å (the cut goes through a plane of Ba₂, and leaves it partly filled, with Ba), which ranks 0.76 J/m² behind: electron barrier 1.50 eV, hole barrier 0.53 eV, dipole +0.86 eV and work of separation 1.39 J/m², with a bare ionisation energy of 3.39 eV for BaCu₂S₂ and Al–Cu nearest across (its joined cell's furthest atom, of Cu, moved 3.20 Å; less sure, for charge in r²SCAN's own bands, a rearranged joined cell and the start of a reaction or of mixing)", "another pair of endings ties with the first, in this ranking or in the potential's alone, so its values could have come first"], "bonding": "shortest distance across 2.31 Å (Al–Cu, the film's atom first); contacts within 1.17 times their covalent radii and 0.7 Å of both atoms' shortest: Al–Cu 12.1 per nm² at 2.31–2.83 Å, Sc–S 7.3 per nm² at 2.55–2.89 Å, Al–S 1.2 per nm² at 2.59 Å, Sc–Cu 14.5 per nm² at 2.65–2.99 Å", "structure": {"cell_A": [[4.003, 0.0, 0.0], [0.0, 20.641, 0.0], [0.0, 0.0, 48.0]], "symbols": "S Ba Ba S Cu Cu S S Cu Cu S Ba Ba S Cu Cu S S Cu Cu S Ba Ba S Cu Cu S S Cu Cu S Ba Ba S Cu Cu S S Cu Cu S Ba Ba S Cu Cu S S Cu Cu S Ba Ba S Cu Cu S S Cu Cu S Ba Ba S Cu Cu S S Cu Cu S Ba Ba S Cu Cu S S Cu Cu S Ba Ba S Cu Cu S S Cu Cu S Ba Ba S Cu Cu S S Cu Cu Al Al Sc Al Al Al Sc Al Al Al Sc Al Al Al Sc Al Al Al Sc Al Al Al Sc Al Al Al Sc Al Al Al Sc Al Al Al Sc Al Al Al Sc Al Al Al Sc Al Al Al Sc Al Al Al Sc Al Al Al Sc Al Al Al Sc Al", "substrate_atoms": 100, "positions_from_the_learned_potential_A": [[3.0, 4.75, 6.87], [1.0, 6.8, 7.56], [3.0, 1.93, 7.89], [1.0, 9.92, 8.43], [2.99, 4.75, 9.18], [3.0, 9.12, 9.33], [1.0, 3.42, 9.86], [3.0, 6.9, 10.14], [1.0, 1.11, 10.47], [0.99, 5.64, 10.74], [3.0, 0.4, 11.41], [1.0, 8.5, 12.15], [3.0, 3.33, 12.34], [1.0, 5.58, 13.11], [3.0, 0.45, 13.8], [3.0, 6.32, 14.04], [1.0, 1.73, 14.37], [3.0, 8.59, 14.73], [1.0, 4.0, 15.06], [1.0, 9.87, 15.3], [3.0, 4.74, 16.0], [1.0, 6.99, 16.76], [3.0, 1.83, 16.94], [1.0, 9.9, 17.7], [3.0, 4.71, 18.39], [3.0, 9.16, 18.63], [1.0, 3.43, 18.97], [3.0, 6.89, 19.32], [1.0, 1.16, 19.66], [1.0, 5.61, 19.9], [3.0, 0.42, 20.59], [1.0, 8.49, 21.35], [3.0, 3.33, 21.53], [1.0, 5.58, 22.3], [3.0, 0.45, 22.99], [3.0, 6.32, 23.23], [1.0, 1.73, 23.56], [3.0, 8.59, 23.92], [1.0, 3.81, 24.5], [1.0, 9.9, 24.42], [3.0, 4.64, 25.31], [1.0, 6.99, 25.77], [3.01, 1.69, 26.46], [1.0, 9.9, 26.78], [3.0, 4.81, 27.63], [3.0, 9.48, 27.98], [1.0, 3.69, 28.58], [3.0, 7.12, 28.23], [0.99, 20.36, 29.09], [0.99, 6.1, 28.97], [3.0, 15.07, 6.87], [1.0, 17.12, 7.56], [3.0, 12.25, 7.89], [1.0, 20.24, 8.43], [2.99, 15.07, 9.18], [3.0, 19.44, 9.33], [1.0, 13.74, 9.86], [3.0, 17.22, 10.14], [1.0, 11.43, 10.47], [0.99, 15.96, 10.74], [3.0, 10.72, 11.41], [1.0, 18.82, 12.15], [3.0, 13.66, 12.34], [1.0, 15.9, 13.11], [3.0, 10.77, 13.8], [3.0, 16.64, 14.04], [1.0, 12.05, 14.37], [3.0, 18.91, 14.73], [1.0, 14.32, 15.06], [1.0, 20.19, 15.3], [3.0, 15.06, 16.0], [1.0, 17.31, 16.76], [3.0, 12.15, 16.94], [1.0, 20.22, 17.7], [3.0, 15.03, 18.39], [3.0, 19.48, 18.63], [1.0, 13.75, 18.97], [3.0, 17.21, 19.32], [1.0, 11.48, 19.66], [1.0, 15.93, 19.9], [3.0, 10.74, 20.59], [1.0, 18.82, 21.35], [3.0, 13.66, 21.53], [1.0, 15.9, 22.3], [3.0, 10.77, 22.99], [3.0, 16.64, 23.23], [1.0, 12.05, 23.56], [3.0, 18.91, 23.92], [1.0, 14.26, 24.21], [1.0, 20.2, 24.5], [3.0, 15.02, 25.0], [1.0, 17.23, 25.82], [3.0, 12.25, 26.17], [1.01, 20.12, 26.89], [3.0, 14.49, 29.21], [3.0, 18.59, 29.16], [1.01, 13.06, 28.66], [3.0, 16.52, 28.1], [1.0, 10.76, 28.86], [1.0, 16.57, 29.27], [3.0, 18.5, 41.12], [0.99, 20.57, 41.13], [2.99, 20.57, 39.02], [0.99, 18.5, 39.08], [2.99, 18.5, 36.99], [1.0, 20.57, 36.98], [3.0, 20.61, 34.94], [1.0, 18.52, 34.97], [2.99, 18.55, 32.93], [0.99, 20.6, 32.91], [3.0, 20.63, 30.91], [0.99, 18.58, 30.87], [3.0, 14.37, 41.12], [0.99, 16.44, 41.13], [2.99, 16.44, 39.02], [0.99, 14.38, 39.08], [2.99, 14.37, 36.99], [1.0, 16.44, 36.98], [3.0, 16.42, 34.94], [0.99, 14.35, 34.93], [2.99, 14.31, 32.84], [0.99, 16.45, 32.95], [3.0, 16.51, 31.0], [0.99, 14.43, 30.86], [3.0, 10.25, 41.12], [0.99, 12.31, 41.13], [2.99, 12.31, 39.02], [0.99, 10.25, 39.08], [2.99, 10.25, 36.99], [1.0, 12.31, 36.98], [3.0, 12.3, 34.92], [0.99, 10.25, 34.93], [2.99, 10.2, 32.85], [0.99, 12.29, 32.76], [2.99, 12.14, 30.55], [0.99, 10.1, 31.06], [3.0, 6.12, 41.12], [0.99, 8.19, 41.13], [2.99, 8.18, 39.02], [0.99, 6.12, 39.08], [2.99, 6.12, 36.99], [1.0, 8.18, 36.98], [3.0, 8.19, 34.99], [0.99, 6.1, 34.95], [2.99, 6.11, 32.95], [0.99, 8.18, 32.91], [3.0, 8.03, 30.62], [0.99, 6.12, 31.29], [3.0, 1.99, 41.12], [0.99, 4.06, 41.13], [2.99, 4.05, 39.02], [0.99, 1.99, 39.08], [2.99, 1.99, 36.99], [1.0, 4.06, 36.98], [3.0, 4.04, 34.95], [0.99, 2.01, 34.92], [2.99, 2.08, 32.77], [0.99, 4.0, 32.81], [3.0, 4.17, 30.56], [0.99, 1.95, 30.65]], "relaxed_positions_A": [[3.0, 4.75, 6.87], [1.0, 6.8, 7.56], [3.0, 1.93, 7.89], [1.0, 9.92, 8.43], [2.99, 4.75, 9.18], [3.0, 9.12, 9.33], [1.0, 3.42, 9.86], [3.0, 6.9, 10.14], [1.0, 1.11, 10.47], [0.99, 5.64, 10.74], [3.0, 0.4, 11.41], [1.0, 8.5, 12.15], [3.0, 3.33, 12.34], [1.0, 5.58, 13.11], [3.0, 0.45, 13.8], [3.0, 6.32, 14.04], [1.0, 1.73, 14.37], [3.0, 8.59, 14.73], [1.0, 4.0, 15.06], [1.0, 9.87, 15.3], [3.0, 4.74, 16.0], [1.0, 6.99, 16.76], [3.0, 1.83, 16.94], [1.0, 9.9, 17.7], [3.0, 4.71, 18.39], [3.0, 9.16, 18.63], [1.0, 3.43, 18.97], [3.0, 6.89, 19.32], [1.0, 1.16, 19.66], [1.0, 5.61, 19.9], [3.0, 0.42, 20.59], [1.0, 8.49, 21.35], [3.0, 3.33, 21.53], [1.0, 5.58, 22.3], [3.0, 0.45, 22.99], [3.0, 6.32, 23.23], [1.0, 1.73, 23.56], [3.0, 8.59, 23.92], [1.0, 3.85, 24.43], [1.0, 9.9, 24.42], [3.0, 4.65, 25.27], [1.0, 7.0, 25.78], [3.0, 1.71, 26.42], [1.0, 9.89, 26.78], [3.0, 4.82, 27.62], [3.0, 9.48, 28.0], [1.0, 3.74, 28.5], [3.0, 7.13, 28.22], [1.0, 20.35, 29.1], [1.0, 6.07, 28.99], [3.0, 15.07, 6.87], [1.0, 17.12, 7.56], [3.0, 12.25, 7.89], [1.0, 20.24, 8.43], [2.99, 15.07, 9.18], [3.0, 19.44, 9.33], [1.0, 13.74, 9.86], [3.0, 17.22, 10.14], [1.0, 11.43, 10.47], [0.99, 15.96, 10.74], [3.0, 10.72, 11.41], [1.0, 18.82, 12.15], [3.0, 13.66, 12.34], [1.0, 15.9, 13.11], [3.0, 10.77, 13.8], [3.0, 16.64, 14.04], [1.0, 12.05, 14.37], [3.0, 18.91, 14.73], [1.0, 14.32, 15.06], [1.0, 20.19, 15.3], [3.0, 15.06, 16.0], [1.0, 17.31, 16.76], [3.0, 12.15, 16.94], [1.0, 20.22, 17.7], [3.0, 15.03, 18.39], [3.0, 19.48, 18.63], [1.0, 13.75, 18.97], [3.0, 17.21, 19.32], [1.0, 11.48, 19.66], [1.0, 15.93, 19.9], [3.0, 10.74, 20.59], [1.0, 18.82, 21.35], [3.0, 13.66, 21.53], [1.0, 15.9, 22.3], [3.0, 10.77, 22.99], [3.0, 16.64, 23.23], [1.0, 12.05, 23.56], [3.0, 18.91, 23.92], [1.0, 14.25, 24.24], [1.0, 20.21, 24.51], [3.0, 15.01, 25.01], [1.0, 17.23, 25.82], [3.0, 12.24, 26.19], [1.0, 20.13, 26.9], [3.0, 14.52, 29.2], [3.0, 18.63, 29.16], [1.0, 13.01, 28.73], [3.0, 16.57, 28.13], [1.0, 10.72, 28.89], [1.0, 16.51, 29.28], [3.0, 18.51, 41.2], [0.99, 20.57, 41.21], [2.99, 20.57, 39.1], [0.99, 18.51, 39.16], [2.99, 18.51, 37.07], [1.0, 20.57, 37.07], [3.0, 20.6, 35.02], [0.99, 18.52, 35.03], [3.0, 18.56, 33.0], [0.99, 20.61, 32.98], [3.0, 20.62, 30.94], [0.99, 18.59, 30.9], [3.0, 14.38, 41.2], [0.99, 16.45, 41.21], [2.99, 16.44, 39.1], [0.99, 14.38, 39.16], [2.99, 14.38, 37.07], [1.0, 16.44, 37.07], [3.0, 16.43, 35.0], [0.99, 14.36, 35.0], [3.0, 14.32, 32.89], [1.0, 16.46, 33.0], [3.0, 16.53, 31.02], [1.0, 14.44, 30.89], [3.0, 10.25, 41.2], [0.99, 12.32, 41.21], [2.99, 12.31, 39.1], [0.99, 10.25, 39.16], [2.99, 10.25, 37.07], [1.0, 12.32, 37.07], [3.0, 12.3, 34.98], [0.99, 10.25, 34.98], [3.0, 10.2, 32.91], [1.0, 12.29, 32.81], [3.0, 12.16, 30.57], [1.0, 10.11, 31.12], [3.0, 6.12, 41.2], [0.99, 8.19, 41.21], [2.99, 8.19, 39.1], [0.99, 6.12, 39.16], [2.99, 6.12, 37.07], [1.0, 8.19, 37.07], [3.0, 8.18, 35.05], [0.99, 6.11, 35.02], [3.0, 6.12, 32.99], [1.0, 8.18, 32.96], [3.0, 8.04, 30.61], [0.99, 6.13, 31.3], [3.0, 1.99, 41.2], [0.99, 4.06, 41.21], [2.99, 4.06, 39.1], [0.99, 2.0, 39.16], [2.99, 1.99, 37.07], [1.0, 4.06, 37.07], [3.0, 4.05, 35.01], [0.99, 2.0, 35.01], [3.0, 2.05, 32.86], [0.99, 4.01, 32.84], [3.0, 4.17, 30.54], [0.99, 1.96, 30.81]], "largest_force_eV_per_A": 0.02}, "notes_on_the_results": {"warnings": ["The joined cell has rearranged, moving an atom of Cu in BaCu₂S₂ by 1.7 Å, and another search could end elsewhere.", "The crystals have begun to react or mix, and the values include that. These atoms have lost at least half of their shortest bonds to their own crystal, and are bonded to the other: 2 Cu of BaCu₂S₂ (from S to Al)."]}, "run_times": ["structure search with the learned potential PET-MAD and D3 (160 atoms): 449 s on 16 vCPUs (AMD EPYC).", "r²SCAN+rVV10 potentials and edges of a bulk crystal in our DFT code (20 atoms): 8 s on 16 vCPUs (AMD EPYC).", "HSE06 band edges of a bulk crystal in our DFT code (20 atoms): 9 s on 60 vCPUs (AMD EPYC).", "r²SCAN+rVV10 relaxation of a slab in our DFT code, 7 runs (60 to 160 atoms): 32 to 1,855 s each on 16 vCPUs (AMD EPYC, Intel Xeon).", "r²SCAN+rVV10 single point of a slab in our DFT code, 7 runs (60 to 160 atoms): 22 to 929 s each on 16 vCPUs (Intel Xeon)."]}